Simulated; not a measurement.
{"title": "Diffusion of Rh through Ta₄N₅, as an interstitial", "series": ["Guests in Ta₄N₅, between the sites", "Rh in conducting nitrides, between the sites"], "method": "Plane-wave PAW DFT in our DFT code, in a neutral periodic cell of the ideal crystal, of fixed size, at 0 K, with no zero-point energy or spin–orbit coupling. The learned potentials PET-MAD-S 1.6 and PET-OMat-S 1.0 proposed starting structures, and give none of the values. r²SCAN relaxed them with quicker settings: a 2×2×2 k-mesh, a smearing of 0.2 eV, coarser grids, larger cores for a host's late metals, and plane waves that fade out around 390 eV. r²SCAN's energies are single points at those structures, on a 5×5×5 mesh (interpolated from a coarser one) with that cutoff at 510 eV and a search for lower electronic and magnetic states, and are extrapolated from a smearing of 0.1 eV to none. PBEsol, RPBE and optB86b-vdW gave single points on the coarse mesh, with spin only where r²SCAN has moments and with those structures stretched to each one's own lattice, and take r²SCAN's correction for the mesh. As a second code, VASP repeated r²SCAN's single points on the coarse mesh, at 600 eV and with its own PAW datasets, and takes the same correction. It's left out where its run seems to have lost the guest's moment, or didn't converge. Tantalum has 13 valence electrons.", "search": "As the barrier was high, each potential led a search of its own. In the one that is kept, the potential found 37 forms and tried 169 paths between them. Over both, r²SCAN made 105 relaxations, screened the saddles that could matter by single points, and made 73 climbing-image elastic bands, from bent starts. No saddle's vibrations were calculated. The search lets the guest push out a host atom that stays near, but adds no other defect to the ideal crystal. This is diffusion through the perfect lattice, while in a real film grain boundaries are often much faster.", "definitions": "The migration barrier is the highest saddle of the lowest path found on which the guest can travel without end, over the defect's lowest form. The highest saddle over the guest's own element is the solution energy plus the barrier. The guest comes from face-centred cubic Rh. A relaxation volume is by how much the defect would swell the crystal at a fixed shape (which the bulk modulus also assumes), and directions are on the conventional cell's three axes.", "known_errors": "Interstitials' barriers in compounds haven't been checked against measurements. In tests, a final mesh 1.6 times as dense moved 9 barriers by 0.01 eV on average (0.4% of their size, and 0.03 eV at most), and 21 vacancies' formation energies by 0.03 eV on average (1.4% of their size, and 0.13 eV at most). Cells of twice the size moved 14 barriers by 0.09 eV on average (3.0% of their size, and 0.39 eV at most), and 12 vacancies' formation energies by 0.07 eV on average (2.3% of their size, and 0.29 eV at most). VASP in our DFT code's place moved 7 barriers by 0.01 eV on average (0.3% of their size, and 0.02 eV at most), and 4 vacancies' formation energies by 0.01 eV on average (0.3% of their size, and 0.02 eV at most). The search can miss a lower path or form. Of 53 routes that a test searched again, twice as hard and with other potentials, 4 ended with a saddle or a resting form over 0.1 eV lower, and 2 with one that much higher, by up to 23% of the barrier. ", "host": {"name": "Ta₄N₅", "structure": "rock salt with ordered vacancies on a fifth of the metal sites", "space_group": "I4/m (87)", "r²SCAN lattice constants, Å": [6.864, 6.864, 4.267], "r²SCAN bulk modulus, GPa": 311, "supercell": "135 sites, at least 12.6 Å from their images", "formation energy, eV per atom": {"r²SCAN": -1.26, "PBEsol": -1.26, "RPBE": -0.89, "optB86b-vdW": -1.26, "r²SCAN in VASP": -1.27}, "r²SCAN mean Bader charges, e": {"Ta": 2.19, "N": -1.75}, "r²SCAN chemical potentials, in eV from the pure elements'": {"Ta-rich": {"Ta": 0.0, "N": -2.27}, "N-rich (where Ta vacancies cost nothing)": {"Ta": -1.96, "N": -0.7}}}, "values": {"migration barrier, eV": {"r²SCAN": 4.3, "PBEsol": 4.67, "RPBE": 4.09, "optB86b-vdW": 4.48, "r²SCAN in VASP": 4.35}, "solution energy, eV": {"r²SCAN": 3.02, "PBEsol": 2.95, "RPBE": 3.11, "optB86b-vdW": 2.9, "r²SCAN in VASP": 3.02}, "highest saddle over the guest's own element, eV": {"r²SCAN": 7.33, "PBEsol": 7.61, "RPBE": 7.2, "optB86b-vdW": 7.38, "r²SCAN in VASP": 7.38}, "directions": "That barrier is for travel along [0 0 1] or any equivalent.", "migration barrier in all three dimensions (an upper bound), eV": {"r²SCAN": 4.4, "PBEsol": 4.69, "RPBE": 4.18, "optB86b-vdW": 4.54, "r²SCAN in VASP": 4.44}, "agreement": "r²SCAN, PBEsol, RPBE and optB86b-vdW put the migration barrier from 4.09 to 4.67 eV, a spread of 13% of r²SCAN's value."}, "rates": {"about": "Each is log₁₀ of a rate in s⁻¹, as ν exp(−E/kT) with that functional's energy. ν is 3.2 THz, the frequency in a sine-shaped well of the limiting hop's r²SCAN height, length and mass. That leaves out the entropy and the number of equivalent hops, which can add two or more decades, and an error of 0.1 eV is 0.75 decades at 400 °C.", "one interstitial's passages over the highest saddle": {"100 °C": {"r²SCAN": -45.6, "PBEsol": -50.5, "RPBE": -42.7, "optB86b-vdW": -47.9}, "400 °C": {"r²SCAN": -19.7, "PBEsol": -22.4, "RPBE": -18.1, "optB86b-vdW": -21.0}, "800 °C": {"r²SCAN": -7.7, "PBEsol": -9.4, "RPBE": -6.7, "optB86b-vdW": -8.5}}}, "the lowest form, in r²SCAN": {"form": "The guest lies off the sites, 1.48 Å from the nearest.", "guest's nearest atoms' distances, Å": {"N": [1.97, 2.4, 2.41, 2.41, 2.41]}, "guest's Bader charge, e": 0.0, "guest's Bader volume, Å³": 13.6, "guest's moment, μB": 0.0, "relaxation volume, Å³": 8.6, "atoms around the guest (x y z from it, Å)": "N 0.00 0.00 1.97; N 0.66 2.21 -0.69; N 2.21 -0.66 -0.69; N -0.66 -2.21 -0.69; N -2.21 0.66 -0.69; Ta 1.94 -0.74 1.57; Ta 0.73 1.94 1.57; Ta -0.73 -1.94 1.56; Ta -1.94 0.73 1.56; N 0.00 0.00 -2.79; Ta 2.75 1.51 -0.69; Ta 1.51 -2.75 -0.69; Ta -1.52 2.75 -0.69; Ta -2.75 -1.51 -0.69; N 2.78 1.29 1.45; N -1.29 2.79 1.45; N -2.79 -1.29 1.45; N 1.29 -2.79 1.45"}, "the highest saddle, in r²SCAN": {"on a hop in which": "an atom of Ta moves 2.9 Å", "guest's nearest atoms' distances, Å": {"N": [2.0, 2.09, 2.31]}, "guest's Bader charge, e": -0.04, "guest's Bader volume, Å³": 14.0, "guest's moment, μB": 0.0, "relaxation volume, Å³": 16.9, "atoms around the guest (x y z from it, Å)": "N 0.54 1.91 0.23; N -0.24 -0.51 -2.02; N 1.87 -1.29 0.36; Ta 0.36 1.71 -1.93; N -2.61 0.18 0.37; Ta -1.54 2.13 0.29; Ta -1.75 -0.73 1.87; Ta 2.45 0.98 0.37; N -0.01 -0.45 2.66; N -1.19 -2.48 0.42; Ta 1.76 -1.27 -1.85; Ta 0.41 1.65 2.34; N 2.37 0.83 -1.82; Ta -0.87 -2.48 -1.77; Ta 0.90 -3.17 0.24; Ta 1.83 -1.43 2.51; N -1.74 2.29 -1.85"}, "path": {"about": "Energies here are r²SCAN's with the quicker settings, over form A, which is the lowest with the final ones. These hops can be repeated without end, and each round advances the guest by 2.13 Å along [0 0 1] on average.", "forms": {"A": {"energy, eV": 0.0, "form": "The guest lies off the sites, 1.48 Å from the nearest."}, "B": {"energy, eV": 0.96, "form": "The guest is on a site of Ta, 0.65 Å from its centre. An atom of Ta (3.6 Å from the guest) lies off the sites, 2.12 Å from an atom of N."}, "C": {"energy, eV": 1.62, "form": "The guest is on a site of Ta, 0.55 Å from its centre. Empty or shared site: Ta (3.3 Å from the guest). An atom of Ta (2.7 Å from the guest) lies off the sites, 2.09 Å from an atom of N. An atom of Ta (3.4 Å from the guest) lies off the sites, 2.05 Å from an atom of N."}}, "hops": [{"from": "B", "to": "C", "in which": "an atom of Ta moves 2.9 Å", "top, eV": 4.18}, {"from": "C", "to": "C", "in which": "the guest moves 3.62 Å", "top, eV": 2.81}, {"from": "C", "to": "B", "in which": "an atom of Ta moves 2.9 Å", "top, eV": 4.18}]}, "run_times": ["r²SCAN relaxation of the perfect supercell, in our DFT code (135 atoms): 188 s on 16 vCPUs (AMD EPYC).", "r²SCAN single points at the full cutoff, on the fine mesh with a search for lower electronic states, and on the coarse mesh, in our DFT code (135 atoms): 647 s on 16 vCPUs (AMD EPYC).", "single points in PBEsol, RPBE, optB86b-vdW, in our DFT code (135 atoms): 196 s on 8 vCPUs (AMD EPYC).", "relaxations of a reference crystal or molecule in each functional, in our DFT code, 8 runs (1 to 9 atoms): 5 to 170 s each on 8 vCPUs (AMD EPYC).", "a search for forms and paths with the learned potential PET-MAD-S 1.6, which only proposes structures, 2 runs (136 atoms): 4,686 to 5,921 s each on 8 vCPUs (AMD EPYC).", "a stretch of the search for the lowest path, which is many r²SCAN relaxations and elastic bands, in our DFT code, 2 runs (136 atoms): 676 to 2,175 s each on one H100.", "a search for forms and paths with the learned potential PET-OMat-S 1.0, which only proposes structures (136 atoms): 4,342 s on 8 vCPUs (AMD EPYC).", "r²SCAN single points at the full cutoff, on the fine mesh with a search for lower electronic states, and on the coarse mesh, in our DFT code, 6 runs (136 atoms): 37 to 51 s each on one H100.", "single points in PBEsol, RPBE, optB86b-vdW, in our DFT code (136 atoms): 34 s on one H100."]}